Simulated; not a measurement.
{"series": "Thermal ALD from Ni(PF3)4 and Al(N(CH3)2)3 and then H2", "what_changes": "the film or its face", "about": "These values are gathered from the members' own records, and the series may have further members that aren't given here. A pair of members is compared in the methods that have both. The methods disagree on it if two put it in opposite orders, each by more than any stated margin, and it's otherwise too close to tell if one is within that margin. Signs are counted likewise. A percentage is null where the mean size is within the margin. Agreement between methods doesn't show that they're right.", "quantities": [{"quantity": "the width of the film's window of self-limited growth up to 400 °C, in K (25 for each temperature in it)", "methods_and_checks": ["Our own mean-field simulations of thermal ALD on one face of the film, every 25 °C from 50 to 650 °C, with rate constants from plane-wave DFT: rev-vdW-DF2's structures and vibrations, and each functional's single points. Doses are 10 Pa of the precursor for 2 s and 100 Pa of each co-reactant for 10 s. optB88-vdW is close kin to rev-vdW-DF2, and RPBE has no dispersion, which can give a molecule a false barrier to landing. The model has only the film's own surface and buries free carbon only where a quantity says so, so it can miss the decomposition that ends a real window. It assumes that by-products never return, so that an uphill cycle can run, that a dose of Si or B limits itself, and that just one layer of a compound film can react in a cycle, and mixes freely. It also assumes that H and a co-reactant's own species don't crowd the precursor's, though in DFT's layers they do. Many windows rest on that, so a note gives rev-vdW-DF2's value with shared crowding where it differs. Each cycle has its own list of steps, whose choice can change a carbon-bearing precursor's growth hundreds of times, and decide whether there is any. A full layer can jam, since a step's products need their whole size in it, which can give a false lack of growth. Growth can be very sensitive to those sizes: making one residue 7% smaller cut one cycle's a hundredfold, and giving fragments that differ only in H their own sizes, in place of one, moved some onsets by over 200 K, in several functionals alike. Growth counts as the film's where it's near its composition, the precursor doesn't go on depositing with its residues, and no one foreign solid stays favoured, with over one atom a nm² of its foreign elements on the face, through all the doses (in unlimited growth, the precursor's) of the last cycle, or of most of the last ones where they swing. One usually is after some dose, so a real film may be impure. Growth doesn't count as self-limited where a longer dose of the precursor, or of a co-reactant with Al or Zn, was found to raise the deposit steeply, to several layers. All four functionals put every checked deposition from a halide, a carbonyl or RuO4 too far uphill, by about half of its enthalpy's mean size, so a lack of growth, or etching, may be false even where they agree. This model missed our pass mark against published processes (70% of each outcome right, and temperatures within 50 K, better than guessing their median and 75% in order). So did an earlier version, whose cases guided its changes. It ran at its own doses, on flat faces, and is fitted to no case, but wasn't built blind to any. Growth counted, self-limited or not, at any temperature that the paper tried, unless one foreign solid stayed favoured. The figures are rev-vdW-DF2's. Its new cases are too few for a pass. Of 6 processes that grew the metal, it grew it in 3, but all of those are just old cases with one more dose. In 6 that grew an oxide or a nitride, it grew no metal, but nothing else either. For 7 precursors, its temperatures of decomposition were a mean 219 K from the published ones (42% of the absolute temperature; +162 K with its sign), or 120 K (23%; +40 K) if their carbon can become graphite, against 85 K for guessing their median. Many of the published ones are only upper bounds, and one is disputed. On the old cases, which are no test of the changes, it grew the metal in 19 of the 24 that did (RPBE in 4, and rev-vdW-DF2 in 2 if every adsorbate crowds every other), and wrongly in 3 of the 11 that didn't. It was off by 78 K (16%; +58 K) in 18 lowest reported temperatures of growth, against 47 K for guessing, and by 267 K (50%; +255 K) in 8 of decomposition, or 126 K (24%; +37 K) with graphite, against 86 K. Temperatures outside 50 to 650 °C count as those ends, and without graphite 9 of the 15 precursors didn't decompose below 650 °C. Most of the processes that grew the metal burn the ligands of Ru, Rh or Ir, and none confirms the model's growth from a chloride, or of a silicide or an aluminide. The model also missed our pass mark on published processes for Co, Cu, Ni, Pt, W and four nitrides, with no silicide or aluminide among them. They were listed beforehand, but the model was then changed after runs on closely related cycles, and a few weren't calculated. In rev-vdW-DF2 it grew the metal in 13 of 15 that did (7 if every adsorbate crowds every other, and 4 in RPBE), though two of those were only a Cu precursor's own decomposition. The count stayed at 13 until more of nitrogen's steps were added, which made it 14, but that came after these results had been seen, so the gain is no test. It grew the metal in just 2 of 12 more that had been set aside as poorer tests. It grew a conducting nitride in 2 of 10 that did, and only from 450 °C. Of 28 that gave an oxide, another nitride or nothing, it wrongly grew the conductor in 11 (4 with that crowding), and nothing in 14. With O₂ or O₃ as the only co-reactant, all 12 processes of Co, Cu, Ni and W really gave oxides, but it gave the metal in 7. It was off by a mean 122 K (23% of the absolute temperature; +89 K with its sign) in 11 lowest reported temperatures of growth, most of all on the nitrides, against 79 K for guessing their median. In 11 temperatures of decomposition, many only bounds and none on Cu or Ni, it was off by 264 K (51%; +264 K), or 135 K (26%; +84 K) with graphite, against 66 K. Those figures count as 650 °C the 2 that didn't grow below that, and the 7 that didn't decompose (1 with graphite)."], "members": [{"member": "NiAl(110)", "rev-vdW-DF2": 0.0, "r²SCAN+rVV10": 0.0, "optB88-vdW": 0.0, "RPBE": 0.0}, {"member": "Ni₂Al₃(10-11)", "rev-vdW-DF2": 0.0, "r²SCAN+rVV10": 0.0, "optB88-vdW": 0.0, "RPBE": 0.0}], "agreement": {"margin": 25.0, "all methods but RPBE": {"on_each_member's_sign": {"agree": 0, "disagree": 0, "too_close_to_tell": 2}, "on_each_pair's_order": {"agree": 0, "disagree": 0, "too_close_to_tell": 1}}, "all methods": {"on_each_member's_sign": {"agree": 0, "disagree": 0, "too_close_to_tell": 2}, "on_each_pair's_order": {"agree": 0, "disagree": 0, "too_close_to_tell": 1}}, "r²SCAN+rVV10 against rev-vdW-DF2": {"on_each_member's_sign": {"agree": 0, "disagree": 0, "too_close_to_tell": 2}, "on_each_pair's_order": {"agree": 0, "disagree": 0, "too_close_to_tell": 1}, "mean_difference": 0.0, "mean_absolute_difference_as_percent_of_the_mean_size": null, "mean_absolute_difference_in_changes_between_members_as_percent_of_their_mean_size": null}, "optB88-vdW against rev-vdW-DF2": {"on_each_member's_sign": {"agree": 0, "disagree": 0, "too_close_to_tell": 2}, "on_each_pair's_order": {"agree": 0, "disagree": 0, "too_close_to_tell": 1}, "mean_difference": 0.0, "mean_absolute_difference_as_percent_of_the_mean_size": null, "mean_absolute_difference_in_changes_between_members_as_percent_of_their_mean_size": null}, "RPBE against rev-vdW-DF2": {"on_each_member's_sign": {"agree": 0, "disagree": 0, "too_close_to_tell": 2}, "on_each_pair's_order": {"agree": 0, "disagree": 0, "too_close_to_tell": 1}, "mean_difference": 0.0, "mean_absolute_difference_as_percent_of_the_mean_size": null, "mean_absolute_difference_in_changes_between_members_as_percent_of_their_mean_size": null}}}]}